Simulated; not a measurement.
{"series": "Adsorption of the compounds MCp2 on AlN(0001), with NH₂ on three in four of the top Al atoms and NH₃ on the rest", "what_changes": "the central atom M", "about": "These values are gathered from the members' own records, and the series may have further members that aren't given here. A pair of members is compared in the methods that have both. The methods disagree on it if two put it in opposite orders, each by more than any stated margin, and it's otherwise too close to tell if one is within that margin. Signs are counted likewise. A percentage is null where the mean size is within the margin. Agreement between methods doesn't show that they're right.", "quantities": [{"quantity": "adsorption energy, in eV", "methods_and_checks": ["Plane-wave PAW DFT, with one adsorbate in a periodic slab's cell. A learned potential proposed the poses, r²SCAN+rVV10 relaxed the best, and the other functionals took its lowest structure, which they relaxed again on metals and left as it was elsewhere, so another form may be lower in them. Each value is for the lowest structure found in which the adsorbate stays whole, counted from the clean slab and the free adsorbate, and is negative for binding. A member that reacted in every start, or in effect in its lowest structure, is missing. Reactions weren't searched for and no barrier was calculated, so a member with no remark on a lower product may be only metastable too. Members can also differ in their cell, as each one's coverage shows, and unlike surfaces in their slab's thickness and in how fully they're ended."], "members": [{"member": "MgCp2", "note": "1.0 per nm²; no bond to the surface; its class is unchecked against measurements", "r²SCAN+rVV10": -0.52, "rev-vdW-DF2": -0.44, "RPBE-D3": -0.56, "HSE06-D3": -0.55, "ωB97M-V": -0.61}, {"member": "CoCp2", "note": "1.0 per nm²; no bond to the surface; its class is unchecked against measurements", "r²SCAN+rVV10": -0.51, "rev-vdW-DF2": -0.45, "RPBE-D3": -0.55, "HSE06-D3": -0.53, "ωB97M-V": -0.59}, {"member": "RuCp2", "note": "1.0 per nm²; no bond to the surface; its class is unchecked against measurements", "r²SCAN+rVV10": -0.52, "rev-vdW-DF2": -0.42, "RPBE-D3": -0.55, "HSE06-D3": -0.55, "ωB97M-V": -0.61}], "agreement": {"margin": 0.05, "all methods": {"on_each_member's_sign": {"agree": 3, "disagree": 0}, "on_each_pair's_order": {"agree": 0, "disagree": 0, "too_close_to_tell": 3}}, "rev-vdW-DF2 against r²SCAN+rVV10": {"on_each_member's_sign": {"agree": 3, "disagree": 0}, "on_each_pair's_order": {"agree": 0, "disagree": 0, "too_close_to_tell": 3}, "mean_difference": 0.08, "mean_absolute_difference_as_percent_of_the_mean_size": 15.5, "mean_absolute_difference_in_changes_between_members_as_percent_of_their_mean_size": null}, "RPBE-D3 against r²SCAN+rVV10": {"on_each_member's_sign": {"agree": 3, "disagree": 0}, "on_each_pair's_order": {"agree": 0, "disagree": 0, "too_close_to_tell": 3}, "mean_difference": -0.0367, "mean_absolute_difference_as_percent_of_the_mean_size": 7.1, "mean_absolute_difference_in_changes_between_members_as_percent_of_their_mean_size": null}, "HSE06-D3 against r²SCAN+rVV10": {"on_each_member's_sign": {"agree": 3, "disagree": 0}, "on_each_pair's_order": {"agree": 0, "disagree": 0, "too_close_to_tell": 3}, "mean_difference": -0.0267, "mean_absolute_difference_as_percent_of_the_mean_size": 5.2, "mean_absolute_difference_in_changes_between_members_as_percent_of_their_mean_size": null}, "ωB97M-V against r²SCAN+rVV10": {"on_each_member's_sign": {"agree": 3, "disagree": 0}, "on_each_pair's_order": {"agree": 0, "disagree": 0, "too_close_to_tell": 3}, "mean_difference": -0.0867, "mean_absolute_difference_as_percent_of_the_mean_size": 16.8, "mean_absolute_difference_in_changes_between_members_as_percent_of_their_mean_size": null}}}]}